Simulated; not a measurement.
{"series": "added HX (6.1 per nm², or 8/3 for each (1×1) cell of the unreconstructed face), on hydroxylated monoclinic HfO₂(-111), with 2.3 terminal OH and 2.3 bridging OH per nm²", "what_changes": "the halogen X", "about": "These values are gathered from the members' own records, and the series may have further members that aren't given here. A pair of members is compared in the methods that have both. The methods disagree on it if two put it in opposite orders, each by more than any stated margin, and it's otherwise too close to tell if one is within that margin. Signs are counted likewise. A percentage is null where the mean size is within the margin. Agreement between methods doesn't show that they're right.", "quantities": [{"quantity": "the mean energy of HX(g) → HX(surface, split or whole), in eV", "methods_and_checks": ["r²SCAN+rVV10, on the lowest structures that a search on learned potentials and DFT's relaxations found. A mean or a change counts from the starting surface. RPBE, rev-vdW-DF2 and HSE06 are single points on the r²SCAN+rVV10 structures and lattice, and of those only rev-vdW-DF2 has dispersion. The cell keeps the untreated lattice, so a modified layer can be strained. Energies have no zero-point, thermal or spin–orbit terms, and none is a barrier. These values haven't been checked against measurements."], "members": [{"member": "F", "note": "Back bonds broken in the cell: 6 (4 of them to the starting surface's bridging OH, NHₓ or F). Added atoms that lie beneath a neighbour, other than H on N, O or a halogen: 0. Still whole: 0 of the 8 HF. New bonds among the surface's own atoms: 1 Hf–O. Formed, and still on the surface: 7 H₂O (5 bonded to an atom of the surface).", "r²SCAN+rVV10": -1.67, "RPBE": -1.11, "rev-vdW-DF2": -1.47, "HSE06": -1.41}, {"member": "Cl", "note": "The added atoms lie on the surface, and break none of its back bonds. Still whole: 2 of the 8 HCl. Formed, and still on the surface: 3 H₂O (3 bonded to an atom of the surface).", "r²SCAN+rVV10": -1.36, "RPBE": -0.6, "rev-vdW-DF2": -1.17, "HSE06": -1.05}], "agreement": {"margin": 0.03, "all methods": {"on_each_member's_sign": {"agree": 2, "disagree": 0}, "on_each_pair's_order": {"agree": 1, "disagree": 0}}, "RPBE against r²SCAN+rVV10": {"on_each_member's_sign": {"agree": 2, "disagree": 0}, "on_each_pair's_order": {"agree": 1, "disagree": 0}, "mean_difference": 0.66, "mean_absolute_difference_as_percent_of_the_mean_size": 43.6, "mean_absolute_difference_in_changes_between_members_as_percent_of_their_mean_size": 64.5}, "rev-vdW-DF2 against r²SCAN+rVV10": {"on_each_member's_sign": {"agree": 2, "disagree": 0}, "on_each_pair's_order": {"agree": 1, "disagree": 0}, "mean_difference": 0.195, "mean_absolute_difference_as_percent_of_the_mean_size": 12.9, "mean_absolute_difference_in_changes_between_members_as_percent_of_their_mean_size": 3.2}, "HSE06 against r²SCAN+rVV10": {"on_each_member's_sign": {"agree": 2, "disagree": 0}, "on_each_pair's_order": {"agree": 1, "disagree": 0}, "mean_difference": 0.285, "mean_absolute_difference_as_percent_of_the_mean_size": 18.8, "mean_absolute_difference_in_changes_between_members_as_percent_of_their_mean_size": 16.1}}}, {"quantity": "the rise of the vacuum level over the slab's inside, in eV", "methods_and_checks": [{"for": ["F"], "about": "r²SCAN+rVV10, on the lowest structures that a search on learned potentials and DFT's relaxations found. A mean or a change counts from the starting surface. RPBE, rev-vdW-DF2 and HSE06 are single points on the r²SCAN+rVV10 structures and lattice, and of those only rev-vdW-DF2 has dispersion. The cell keeps the untreated lattice, so a modified layer can be strained. Energies have no zero-point, thermal or spin–orbit terms, and none is a barrier. These values haven't been checked against measurements. A rebuilt layer's shift of levels depends on the structure that its search ended in, which all the methods share. In 76 such layers a second search moved it by a mean 22% (0.24 eV) in r²SCAN+rVV10, and by up to 2 eV, with a change of sign. It moved 78 plain overlayers' shifts by a mean 4%, and seven of those by 0.05 to 0.5 eV."}, {"for": ["Cl"], "about": "r²SCAN+rVV10, on the lowest structures that a search on learned potentials and DFT's relaxations found. A mean or a change counts from the starting surface. RPBE, rev-vdW-DF2 and HSE06 are single points on the r²SCAN+rVV10 structures and lattice, and of those only rev-vdW-DF2 has dispersion. The cell keeps the untreated lattice, so a modified layer can be strained. Energies have no zero-point, thermal or spin–orbit terms, and none is a barrier. These values haven't been checked against measurements."}], "members": [{"member": "F", "r²SCAN+rVV10": 0.19, "RPBE": 0.18, "rev-vdW-DF2": 0.16, "HSE06": 0.24}, {"member": "Cl", "r²SCAN+rVV10": 1.05, "RPBE": 1.06, "rev-vdW-DF2": 0.96, "HSE06": 1.09}], "agreement": {"margin": 0.03, "all methods": {"on_each_member's_sign": {"agree": 2, "disagree": 0}, "on_each_pair's_order": {"agree": 1, "disagree": 0}}, "RPBE against r²SCAN+rVV10": {"on_each_member's_sign": {"agree": 2, "disagree": 0}, "on_each_pair's_order": {"agree": 1, "disagree": 0}, "mean_difference": 0.0, "mean_absolute_difference_as_percent_of_the_mean_size": 1.6, "mean_absolute_difference_in_changes_between_members_as_percent_of_their_mean_size": 2.3}, "rev-vdW-DF2 against r²SCAN+rVV10": {"on_each_member's_sign": {"agree": 2, "disagree": 0}, "on_each_pair's_order": {"agree": 1, "disagree": 0}, "mean_difference": -0.06, "mean_absolute_difference_as_percent_of_the_mean_size": 9.7, "mean_absolute_difference_in_changes_between_members_as_percent_of_their_mean_size": 7.0}, "HSE06 against r²SCAN+rVV10": {"on_each_member's_sign": {"agree": 2, "disagree": 0}, "on_each_pair's_order": {"agree": 1, "disagree": 0}, "mean_difference": 0.045, "mean_absolute_difference_as_percent_of_the_mean_size": 7.3, "mean_absolute_difference_in_changes_between_members_as_percent_of_their_mean_size": 1.2}}}, {"quantity": "the energy to take off HfX₄(g), in eV", "methods_and_checks": ["r²SCAN+rVV10. Each value is one local removal from the lowest structure that a search found, with ligands from within 5 Å. What stays behind was only relaxed, so a value is an upper bound, and can jump by several eV between members with the atom that was within reach and how well its hole heals. All the methods share those structures, so their agreement doesn't make such a jump a trend in etching. None has been checked against a measurement. RPBE, rev-vdW-DF2 and HSE06 are single points on the r²SCAN+rVV10 structures and lattice, and of those only rev-vdW-DF2 has dispersion. The cell keeps the untreated lattice, so a modified layer can be strained. Energies have no zero-point, thermal or spin–orbit terms, and none is a barrier."], "members": [{"member": "F", "note": "Bonds cut: 6 Hf–F and 6 Hf–O. It had 1 of its 4 ligands, but by the net change it left 1 of those behind, and took 4 from other atoms.", "r²SCAN+rVV10": 6.66, "RPBE": 3.46, "rev-vdW-DF2": 5.64, "HSE06": 5.44}, {"member": "Cl", "note": "Bonds cut: 6 Hf–O, 1 Hf–Cl and 2 Cl–H. It had 1 of its 4 ligands, and took 3 from other atoms.", "r²SCAN+rVV10": 5.65, "RPBE": 2.19, "rev-vdW-DF2": 4.92, "HSE06": 4.17}], "agreement": {"margin": 0.03, "all methods": {"on_each_member's_sign": {"agree": 2, "disagree": 0}, "on_each_pair's_order": {"agree": 1, "disagree": 0}}, "RPBE against r²SCAN+rVV10": {"on_each_member's_sign": {"agree": 2, "disagree": 0}, "on_each_pair's_order": {"agree": 1, "disagree": 0}, "mean_difference": -3.33, "mean_absolute_difference_as_percent_of_the_mean_size": 54.1, "mean_absolute_difference_in_changes_between_members_as_percent_of_their_mean_size": 25.7}, "rev-vdW-DF2 against r²SCAN+rVV10": {"on_each_member's_sign": {"agree": 2, "disagree": 0}, "on_each_pair's_order": {"agree": 1, "disagree": 0}, "mean_difference": -0.875, "mean_absolute_difference_as_percent_of_the_mean_size": 14.2, "mean_absolute_difference_in_changes_between_members_as_percent_of_their_mean_size": 28.7}, "HSE06 against r²SCAN+rVV10": {"on_each_member's_sign": {"agree": 2, "disagree": 0}, "on_each_pair's_order": {"agree": 1, "disagree": 0}, "mean_difference": -1.35, "mean_absolute_difference_as_percent_of_the_mean_size": 21.9, "mean_absolute_difference_in_changes_between_members_as_percent_of_their_mean_size": 25.7}}}, {"quantity": "the energy to take off H₂O(g), in eV", "methods_and_checks": ["r²SCAN+rVV10. Each value is one local removal from the lowest structure that a search found, with ligands from within 5 Å. What stays behind was only relaxed, so a value is an upper bound, and can jump by several eV between members with the atom that was within reach and how well its hole heals. All the methods share those structures, so their agreement doesn't make such a jump a trend in etching. None has been checked against a measurement. RPBE, rev-vdW-DF2 and HSE06 are single points on the r²SCAN+rVV10 structures and lattice, and of those only rev-vdW-DF2 has dispersion. The cell keeps the untreated lattice, so a modified layer can be strained. Energies have no zero-point, thermal or spin–orbit terms, and none is a barrier."], "members": [{"member": "F", "note": "Bonds cut: none. It had 2 of its 2 ligands already.", "r²SCAN+rVV10": 0.76, "RPBE": 0.36, "rev-vdW-DF2": 0.69, "HSE06": 0.56}, {"member": "Cl", "note": "Bonds cut: 2 Hf–O and 1 O–H. It had 1 of its 2 ligands, and took 1 from other atoms. With the rest in its lowest known form it would be 1.00 eV in r²SCAN+rVV10.", "r²SCAN+rVV10": 1.44, "RPBE": 0.43, "rev-vdW-DF2": 1.16, "HSE06": 1.05}], "agreement": {"margin": 0.03, "all methods": {"on_each_member's_sign": {"agree": 2, "disagree": 0}, "on_each_pair's_order": {"agree": 1, "disagree": 0}}, "RPBE against r²SCAN+rVV10": {"on_each_member's_sign": {"agree": 2, "disagree": 0}, "on_each_pair's_order": {"agree": 1, "disagree": 0}, "mean_difference": -0.705, "mean_absolute_difference_as_percent_of_the_mean_size": 64.1, "mean_absolute_difference_in_changes_between_members_as_percent_of_their_mean_size": 89.7}, "rev-vdW-DF2 against r²SCAN+rVV10": {"on_each_member's_sign": {"agree": 2, "disagree": 0}, "on_each_pair's_order": {"agree": 1, "disagree": 0}, "mean_difference": -0.175, "mean_absolute_difference_as_percent_of_the_mean_size": 15.9, "mean_absolute_difference_in_changes_between_members_as_percent_of_their_mean_size": 30.9}, "HSE06 against r²SCAN+rVV10": {"on_each_member's_sign": {"agree": 2, "disagree": 0}, "on_each_pair's_order": {"agree": 1, "disagree": 0}, "mean_difference": -0.295, "mean_absolute_difference_as_percent_of_the_mean_size": 26.8, "mean_absolute_difference_in_changes_between_members_as_percent_of_their_mean_size": 27.9}}}]}